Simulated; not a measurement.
{"material": "P-6m2 NbN(10-10) on R3c LiTaO₃(11-20)", "family": "metals on semiconductors and insulators", "design": {"substrate": "LiTaO3", "film": "NbN P-6m2", "fit": 1}, "method": "One abrupt interface between two stoichiometric slabs in vacuum, at 0 K, with the film strained to the substrate. Indices are on the axes of each space group's standard setting. Each crystal was relaxed beforehand in r²SCAN+rVV10 in VASP. The learned potential PET-MAD ranked its faces and endings, and with D3 chose the arrangement, and but for magnetic metals and some other magnets set the film's thinning and inner displacements and each slab's far face, which DFT holds as they are. r²SCAN+rVV10 in our DFT code (PAW, 480 eV, dipole correction) relaxed up to 6 Å on each side of the interface, and the same atoms of each slab alone, for up to three pairs of endings. The values are those of the pair with the highest work of separation less the cost of its two cuts, which is the potential's less what the bare slabs gain in DFT. Band edges are those of the unstrained bulk crystals in HSE06, plus any spin–orbit shift from r²SCAN in VASP, lined up by the atoms' potentials in each slab's middle, and followed to the interface along any field there.", "check_against_measurements": {"summary": "The barriers were compared with published measurements on 249 pairs, whatever face was measured and with a pair's two barriers related by its measured gap, and were 0.45 eV off for electrons and 0.53 for holes (root mean square), with the largest misses on wide gaps. Their differences between two substrates under one metal beat predicting none, though for electrons only narrowly without the gaps of over 5 eV, but those between two metals on one substrate didn't: they were 0.44 eV off against 0.38, though 70% of those measured at 0.2 eV or more had the right sign. The works were compared with those of 62 pairs, mostly from liquid drops on ceramics or glass and then raised by 28% (the median by which the solid metals' calculated surface energies exceed their liquids' measured surface tensions), and were 0.76 J/m² too high on average, most of all on nitrides, SiC and diamond, and their differences were worse than predicting none (1.04 against 0.54 J/m²). The dipole is unchecked. Where two metals' barriers were calculated to differ by 0.65 eV or more, the measured difference was typically a third of that, so a ranking of metals is the calculation's, and may not hold in real contacts. The 25 electron barriers that were calculated at 0.6 eV or less, with 1.5 eV or more for holes, were 0.5 eV too low on average. About a fifth of the library was added after this comparison: most of its magnets, ordered alloys and semimetals, every crystal of over 24 atoms, and those with Pr, Nd or a noble gas. Eleven electron barriers with those metals, seven of them Cr's, were then 0.77 eV off, or 0.43 without Cr on BN, which was 2.2 eV too low. Three more were stopped unfinished.", "properties": {"electron barrier": {"bar": "missed, with an error in a change of substrate of 0.63 eV, against a bar of 0.40 and 1.31 for predicting no change", "least_change_taken_as_resolved": "0.65 eV"}, "hole barrier": {"bar": "missed, with an error in a change of substrate of 0.80 eV, against a bar of 0.40 and 1.71 for predicting no change", "least_change_taken_as_resolved": "0.8 eV"}}, "failed": {"a barrier's change between two metals on one substrate": "an error of 0.44 eV, against a bar of 0.40 and 0.38 for predicting no change", "work of separation": "an error in a change of 1.04 J/m², against a bar of 0.45 and 0.54 for predicting no change"}}, "warnings": ["Nothing tests how far the two crystals would react in time, or whether this interface could be grown. Other faces, endings or oxygen contents can give very different values."], "caution": "Some of these results are doubtful; see the notes after them.", "substrate": {"formula": "LiTaO3", "space_group": "R3c", "lattice_lengths_A": [5.113, 5.113, 13.757], "face": "(11-20)", "cells_in_the_ending": 1, "outer_planes_before_relaxing": "O₂, O at 0.3 Å, Li₂Ta₂ at 1.0 Å, O₂ at 1.8 Å", "on_the_relaxed_bare_face": "each element's outermost atom lies at a depth of 0.0 Å for O, 0.7 Å for Li and 0.9 Å for Ta", "hse06_gap_eV": 5.24, "r2scan_rvv10_gap_without_spin_orbit_coupling_eV": 4.32, "spin_orbit_coupling_included": true, "bare_ionisation_energy_eV": 8.36, "bare_electron_affinity_eV": 3.11}, "film": {"formula": "NbN", "space_group": "P-6m2", "lattice_lengths_A": [2.948, 2.948, 2.873], "face": "(10-10)", "cells_in_the_ending": 1, "outer_planes_before_relaxing": "N, Nb at 0.9 Å, N at 2.6 Å", "on_the_relaxed_bare_face": "each element's outermost atom lies at a depth of 0.0 Å for N and 0.6 Å for Nb", "note": "The lattice lengths are the unstrained crystal's, and the bare levels the strained film's.", "bare_work_function_eV": 5.45}, "fit": "9 cells of NbN(10-10) on 2 of LiTaO₃(11-20), with [0001] along [1-100], in 81.2 Å² and 250 atoms; the film is strained by +3.7% and +2.8% in the plane and −1.7% along its normal", "values": {"electron_barrier_eV": 2.12, "hole_barrier_eV": 3.12, "work_of_separation_J_per_m2": 1.91, "shortest_distance_across_A": 2.02, "interface_dipole_eV": 0.21}, "standard_errors": {}, "definitions": {"electron_barrier_eV": "The substrate's conduction edge less the Fermi level.", "hole_barrier_eV": "The Fermi level less the substrate's valence edge.", "work_of_separation_J_per_m2": "The energy to part the interface into two relaxed slabs, with the film still strained.", "shortest_distance_across_A": "The shortest distance between an atom of the substrate and one of the film.", "interface_dipole_eV": "How far joining raises the film's levels against the substrate's, from where a common vacuum level puts them."}, "search": ["the learned potential PET-MAD, with D3's dispersion, relaxed 32 placings of 2 pairs of endings, and has a work of separation of 2.08 J/m² for this one", "LiTaO₃ ends, before relaxing and in one cell of its face, in O₂, O at 0.3 Å, Li₂Ta₂ at 1.0 Å, O₂ at 1.8 Å", "NbN ends, before relaxing and in one cell of its face, in N, Nb at 0.9 Å, N at 2.6 Å"], "other_endings": ["in the same DFT with LiTaO₃ ending in O, O at 0.7 Å, O at 1.0 Å, Li₂Ta₂ at 1.6 Å (the cut goes through a plane of O₃, and leaves it partly filled, with O), which ranks 0.24 J/m² behind: electron barrier 2.44 eV, hole barrier 2.80 eV, dipole −0.81 eV and work of separation 1.65 J/m², with a bare ionisation energy of 9.06 eV for LiTaO₃ and Nb–O nearest across (its joined cell's furthest atom, of O, moved 2.30 Å; less sure, for a rearranged joined cell)"], "bonding": "shortest distance across 2.02 Å (Nb–O, the film's atom first); contacts within 1.17 times their covalent radii and 0.7 Å of both atoms' shortest: Nb–O 8.6 per nm² at 2.02–2.66 Å, N–Ta 4.9 per nm² at 2.11–2.40 Å, N–Li 4.9 per nm² at 2.12–2.21 Å", "structure": {"cell_A": [[-4.793, 7.446, 0.0], [-6.114, -7.446, 0.0], [0.0, 0.0, 44.8]], "symbols": "O O O Li Li Ta Ta O O O O O O Li Li Ta Ta O O O O O O Li Li Ta Ta O O O O O O Li Li Ta Ta O O O O O O Li Li Ta Ta O O O O O O Li Li Ta Ta O O O O O O Li Li Ta Ta O O O O O O Li Li Ta Ta O O O O O O Li Li Ta Ta O O O O O O Li Li Ta Ta O O O O O O Li Li Ta Ta O O O O O O Li Li Ta Ta O O O O O O Li Li Ta Ta O O O O O O Li Li Ta Ta O O O O O O Li Li Ta Ta O O O O O O Li Li Ta Ta O O O Nb N Nb N Nb N Nb N Nb N Nb N Nb N Nb N Nb N Nb N Nb N Nb N Nb N Nb N Nb N Nb N Nb N Nb N Nb N Nb N Nb N Nb N Nb N Nb N Nb N Nb N Nb N Nb N Nb N Nb N Nb N Nb N Nb N Nb N Nb N Nb N Nb N Nb N Nb N Nb N Nb N Nb N Nb N Nb N Nb N", "substrate_atoms": 160, "positions_from_the_learned_potential_A": [[-3.99, 1.0, 6.57], [-7.88, -2.13, 6.68], [-5.99, -4.05, 6.81], [-2.83, 3.69, 7.28], [-2.82, -0.28, 7.26], [-6.32, -2.28, 7.59], [-6.07, -5.87, 7.49], [-6.13, -0.31, 7.63], [-1.95, 2.04, 8.34], [-3.79, 4.83, 8.52], [-7.1, -2.74, 9.22], [-4.7, 1.89, 9.17], [-8.66, -0.3, 9.38], [-5.28, 0.11, 10.2], [-5.02, 3.65, 10.13], [-2.8, 1.63, 9.96], [-8.8, -2.09, 10.04], [-2.95, 3.41, 10.68], [-4.39, 5.75, 10.99], [-1.36, 1.02, 11.02], [-4.13, 1.06, 11.6], [-7.79, -1.76, 11.7], [-6.33, -4.02, 11.96], [-8.48, -3.7, 12.62], [-2.69, 0.02, 12.62], [-5.98, -2.09, 12.62], [-6.31, -5.82, 12.62], [-6.0, -0.29, 13.27], [-2.01, 1.98, 13.53], [-3.79, 4.75, 13.61], [-7.18, -2.69, 14.18], [-4.74, 1.98, 14.26], [-8.73, -0.29, 14.52], [-5.42, 0.02, 15.17], [-5.09, 3.74, 15.17], [-2.92, 1.63, 15.17], [-8.71, -2.09, 15.17], [-2.94, 3.43, 15.83], [-4.41, 5.71, 16.08], [-1.4, 1.03, 16.17], [-4.12, 1.03, 16.74], [-7.79, -1.74, 16.82], [-6.33, -4.02, 17.08], [-8.48, -3.7, 17.73], [-2.69, 0.02, 17.73], [-5.98, -2.09, 17.73], [-6.31, -5.82, 17.73], [-6.0, -0.29, 18.38], [-2.01, 1.98, 18.64], [-3.79, 4.75, 18.72], [-7.18, -2.69, 19.29], [-4.74, 1.98, 19.38], [-8.73, -0.29, 19.63], [-5.42, 0.02, 20.29], [-5.09, 3.74, 20.29], [-2.92, 1.63, 20.29], [-8.71, -2.09, 20.29], [-2.94, 3.43, 20.94], [-4.4, 5.69, 21.27], [-1.42, 0.97, 21.26], [-4.11, 1.07, 21.91], [-7.74, -1.72, 21.88], [-6.31, -4.04, 22.16], [-8.51, -3.65, 22.93], [-2.6, -0.02, 22.7], [-5.98, -2.11, 22.81], [-6.35, -5.85, 22.78], [-5.93, -0.31, 23.51], [-2.04, 1.99, 23.72], [-3.79, 4.79, 23.92], [-7.22, -2.68, 24.25], [-4.64, 1.89, 24.69], [-8.87, -0.24, 24.24], [-5.46, -0.01, 25.62], [-4.79, 4.11, 25.59], [-2.75, 1.72, 25.47], [-8.42, -1.71, 25.41], [-2.57, 3.6, 25.99], [-4.06, 5.98, 26.13], [-1.01, 1.16, 26.03], [-9.45, 1.0, 6.57], [-2.43, -2.13, 6.68], [-5.33, 3.39, 6.81], [-3.49, -3.76, 7.28], [-8.28, -0.28, 7.26], [-5.66, 5.17, 7.59], [-5.41, 1.57, 7.49], [-0.67, -0.31, 7.63], [-7.4, 2.04, 8.34], [-4.45, -2.61, 8.52], [-6.44, 4.71, 9.22], [-5.36, -5.56, 9.17], [-3.21, -0.3, 9.38], [-10.73, 0.11, 10.2], [-5.68, -3.8, 10.13], [-8.25, 1.63, 9.96], [-3.35, -2.09, 10.04], [-3.61, -4.04, 10.68], [-5.05, -1.69, 10.99], [-6.81, 1.02, 11.02], [-9.58, 1.06, 11.6], [-2.33, -1.76, 11.7], [-5.67, 3.43, 11.96], [-7.82, 3.74, 12.62], [-8.15, 0.02, 12.62], [-5.32, 5.35, 12.62], [-5.65, 1.63, 12.62], [-0.55, -0.29, 13.27], [-7.46, 1.98, 13.53], [-4.45, -2.69, 13.61], [-6.52, 4.75, 14.18], [-5.4, -5.46, 14.26], [-3.27, -0.29, 14.52], [-10.87, 0.02, 15.17], [-5.75, -3.7, 15.17], [-8.38, 1.63, 15.17], [-3.25, -2.09, 15.17], [-3.6, -4.02, 15.83], [-5.07, -1.74, 16.08], [-6.85, 1.03, 16.17], [-9.58, 1.03, 16.74], [-2.34, -1.74, 16.82], [-5.67, 3.43, 17.08], [-7.82, 3.74, 17.73], [-8.15, 0.02, 17.73], [-5.32, 5.35, 17.73], [-5.65, 1.63, 17.73], [-0.55, -0.29, 18.38], [-7.46, 1.98, 18.64], [-4.45, -2.69, 18.72], [-6.52, 4.75, 19.29], [-5.4, -5.46, 19.38], [-3.27, -0.29, 19.63], [-10.87, 0.02, 20.29], [-5.75, -3.7, 20.29], [-8.38, 1.63, 20.29], [-3.25, -2.09, 20.29], [-3.6, -4.02, 20.94], [-5.07, -1.73, 21.17], [-6.88, 1.1, 21.4], [-9.62, 1.0, 21.79], [-2.36, -1.82, 21.96], [-5.68, 3.42, 22.39], [-7.76, 3.72, 22.79], [-8.12, 0.01, 22.59], [-5.27, 5.34, 22.91], [-5.59, 1.6, 23.0], [-0.71, -0.3, 23.49], [-7.35, 2.04, 23.98], [-4.37, -2.67, 23.77], [-6.57, 4.91, 24.79], [-5.41, -5.47, 24.37], [-3.3, -0.31, 25.48], [-0.91, -0.7, 25.55], [-6.11, -3.92, 25.56], [-8.57, 1.43, 25.28], [-3.55, -2.25, 25.49], [-4.0, -4.2, 26.01], [-5.51, -1.96, 26.05], [-7.36, 0.07, 26.04], [-5.85, -2.07, 38.23], [-3.77, -2.49, 37.51], [-4.57, -1.24, 35.81], [-2.48, -1.66, 34.96], [-5.85, -2.07, 33.29], [-3.76, -2.48, 32.45], [-4.57, -1.25, 30.76], [-2.48, -1.64, 30.01], [-3.26, -0.39, 28.29], [-3.58, -2.39, 27.6], [-8.42, -3.72, 38.23], [-6.34, -4.14, 37.51], [-7.14, -2.9, 35.81], [-5.05, -3.31, 34.96], [-8.42, -3.72, 33.29], [-6.34, -4.14, 32.45], [-7.13, -2.9, 30.74], [-5.03, -3.31, 29.92], [-5.82, -2.09, 28.0], [-6.32, -4.13, 27.62], [-4.88, 2.07, 38.23], [-2.8, 1.65, 37.51], [-3.59, 2.89, 35.81], [-7.62, -4.96, 34.96], [-4.88, 2.07, 33.29], [-2.79, 1.65, 32.45], [-3.58, 2.9, 30.78], [-7.63, -4.96, 29.92], [-8.46, -3.76, 28.17], [-2.93, 1.63, 27.62], [-4.25, -4.55, 38.23], [-6.96, 2.48, 37.51], [-7.76, 3.72, 35.81], [-5.68, 3.31, 34.96], [-4.25, -4.55, 33.29], [-6.96, 2.48, 32.45], [-7.77, 3.71, 30.78], [-5.69, 3.3, 30.04], [-6.42, 4.56, 28.31], [-6.89, 2.46, 27.66], [-6.82, -6.21, 38.23], [-9.53, 0.82, 37.51], [-5.54, -5.38, 35.81], [-8.25, 1.65, 34.96], [-6.82, -6.21, 33.29], [-9.53, 0.83, 32.45], [-5.53, -5.37, 30.73], [-8.25, 1.65, 29.94], [-4.2, -4.52, 28.16], [-9.44, 0.94, 27.42], [-3.28, -0.41, 38.23], [-1.2, -0.83, 37.51], [-2.0, 0.41, 35.81], [-10.82, -0.0, 34.96], [-3.28, -0.42, 33.29], [-1.19, -0.83, 32.45], [-1.98, 0.42, 30.76], [-10.8, 0.02, 29.9], [-6.8, -6.17, 28.03], [-1.26, -0.9, 27.68], [-7.45, 0.41, 38.23], [-5.37, -0.0, 37.51], [-6.16, 1.24, 35.81], [-4.08, 0.83, 34.96], [-7.45, 0.41, 33.29], [-5.36, -0.0, 32.45], [-6.17, 1.22, 30.79], [-4.07, 0.82, 30.01], [-4.95, 2.03, 28.3], [-5.29, 0.07, 27.7], [-10.02, -1.24, 38.23], [-7.94, -1.66, 37.51], [-8.73, -0.42, 35.81], [-6.65, -0.83, 34.96], [-10.02, -1.24, 33.29], [-7.93, -1.66, 32.45], [-8.73, -0.42, 30.73], [-6.67, -0.83, 29.92], [-7.42, 0.39, 28.16], [-7.96, -1.76, 27.51], [-6.48, 4.55, 38.23], [-4.39, 4.13, 37.51], [-5.19, 5.38, 35.81], [-9.22, -2.48, 34.96], [-6.48, 4.55, 33.29], [-4.39, 4.14, 32.45], [-5.18, 5.38, 30.78], [-9.21, -2.49, 29.93], [-10.07, -1.28, 28.14], [-4.51, 4.05, 27.72]], "relaxed_positions_A": [[-3.99, 1.0, 6.57], [-7.88, -2.13, 6.68], [-5.99, -4.05, 6.81], [-2.83, 3.69, 7.28], [-2.82, -0.28, 7.26], [-6.32, -2.28, 7.59], [-6.07, -5.87, 7.49], [-6.13, -0.31, 7.63], [-1.95, 2.04, 8.34], [-3.79, 4.83, 8.52], [-7.1, -2.74, 9.22], [-4.7, 1.89, 9.17], [-8.66, -0.3, 9.38], [-5.28, 0.11, 10.2], [-5.02, 3.65, 10.13], [-2.8, 1.63, 9.96], [-8.8, -2.09, 10.04], [-2.95, 3.41, 10.68], [-4.39, 5.75, 10.99], [-1.36, 1.02, 11.02], [-4.13, 1.06, 11.6], [-7.79, -1.76, 11.7], [-6.33, -4.02, 11.96], [-8.48, -3.7, 12.62], [-2.69, 0.02, 12.62], [-5.98, -2.09, 12.62], [-6.31, -5.82, 12.62], [-6.0, -0.29, 13.27], [-2.01, 1.98, 13.53], [-3.79, 4.75, 13.61], [-7.18, -2.69, 14.18], [-4.74, 1.98, 14.26], [-8.73, -0.29, 14.52], [-5.42, 0.02, 15.17], [-5.09, 3.74, 15.17], [-2.92, 1.63, 15.17], [-8.71, -2.09, 15.17], [-2.94, 3.43, 15.83], [-4.41, 5.71, 16.08], [-1.4, 1.03, 16.17], [-4.12, 1.03, 16.74], [-7.79, -1.74, 16.82], [-6.33, -4.02, 17.08], [-8.48, -3.7, 17.73], [-2.69, 0.02, 17.73], [-5.98, -2.09, 17.73], [-6.31, -5.82, 17.73], [-6.0, -0.29, 18.38], [-2.01, 1.98, 18.64], [-3.79, 4.75, 18.72], [-7.18, -2.69, 19.29], [-4.74, 1.98, 19.38], [-8.73, -0.29, 19.63], [-5.42, 0.02, 20.29], [-5.09, 3.74, 20.29], [-2.92, 1.63, 20.29], [-8.71, -2.09, 20.29], [-2.94, 3.43, 20.94], [-4.4, 5.69, 21.26], [-1.42, 0.98, 21.25], [-4.11, 1.07, 21.9], [-7.73, -1.71, 21.86], [-6.3, -4.04, 22.15], [-8.52, -3.66, 22.95], [-2.6, -0.01, 22.7], [-5.96, -2.12, 22.81], [-6.34, -5.85, 22.79], [-5.91, -0.31, 23.5], [-2.02, 1.98, 23.73], [-3.81, 4.78, 23.91], [-7.23, -2.68, 24.23], [-4.61, 1.88, 24.68], [-8.87, -0.25, 24.25], [-5.46, -0.04, 25.62], [-4.76, 4.13, 25.57], [-2.72, 1.72, 25.51], [-8.39, -1.71, 25.44], [-2.54, 3.62, 26.0], [-4.03, 5.98, 26.13], [-0.99, 1.17, 26.05], [-9.45, 1.0, 6.57], [-2.43, -2.13, 6.68], [-5.33, 3.39, 6.81], [-3.49, -3.76, 7.28], [-8.28, -0.28, 7.26], [-5.66, 5.17, 7.59], [-5.41, 1.57, 7.49], [-0.67, -0.31, 7.63], [-7.4, 2.04, 8.34], [-4.45, -2.61, 8.52], [-6.44, 4.71, 9.22], [-5.36, -5.56, 9.17], [-3.21, -0.3, 9.38], [-10.73, 0.11, 10.2], [-5.68, -3.8, 10.13], [-8.25, 1.63, 9.96], [-3.35, -2.09, 10.04], [-3.61, -4.04, 10.68], [-5.05, -1.69, 10.99], [-6.81, 1.02, 11.02], [-9.58, 1.06, 11.6], [-2.33, -1.76, 11.7], [-5.67, 3.43, 11.96], [-7.82, 3.74, 12.62], [-8.15, 0.02, 12.62], [-5.32, 5.35, 12.62], [-5.65, 1.63, 12.62], [-0.55, -0.29, 13.27], [-7.46, 1.98, 13.53], [-4.45, -2.69, 13.61], [-6.52, 4.75, 14.18], [-5.4, -5.46, 14.26], [-3.27, -0.29, 14.52], [-10.87, 0.02, 15.17], [-5.75, -3.7, 15.17], [-8.38, 1.63, 15.17], [-3.25, -2.09, 15.17], [-3.6, -4.02, 15.83], [-5.07, -1.74, 16.08], [-6.85, 1.03, 16.17], [-9.58, 1.03, 16.74], [-2.34, -1.74, 16.82], [-5.67, 3.43, 17.08], [-7.82, 3.74, 17.73], [-8.15, 0.02, 17.73], [-5.32, 5.35, 17.73], [-5.65, 1.63, 17.73], [-0.55, -0.29, 18.38], [-7.46, 1.98, 18.64], [-4.45, -2.69, 18.72], [-6.52, 4.75, 19.29], [-5.4, -5.46, 19.38], [-3.27, -0.29, 19.63], [-10.87, 0.02, 20.29], [-5.75, -3.7, 20.29], [-8.38, 1.63, 20.29], [-3.25, -2.09, 20.29], [-3.6, -4.02, 20.94], [-5.07, -1.73, 21.16], [-6.88, 1.1, 21.38], [-9.62, 1.0, 21.79], [-2.36, -1.81, 21.95], [-5.69, 3.42, 22.37], [-7.76, 3.72, 22.81], [-8.12, 0.01, 22.6], [-5.27, 5.33, 22.92], [-5.57, 1.6, 23.01], [-0.7, -0.3, 23.48], [-7.34, 2.03, 23.98], [-4.38, -2.68, 23.79], [-6.58, 4.92, 24.76], [-5.4, -5.46, 24.37], [-3.29, -0.32, 25.61], [-0.89, -0.69, 25.55], [-6.11, -3.92, 25.55], [-8.56, 1.42, 25.27], [-3.56, -2.28, 25.53], [-3.98, -4.22, 26.02], [-5.52, -1.97, 26.05], [-7.35, 0.08, 26.04], [-5.83, -2.07, 38.24], [-3.75, -2.48, 37.52], [-4.55, -1.24, 35.82], [-2.46, -1.65, 34.97], [-5.83, -2.07, 33.3], [-3.75, -2.48, 32.47], [-4.56, -1.25, 30.78], [-2.47, -1.64, 30.03], [-3.24, -0.39, 28.28], [-3.59, -2.41, 27.64], [-8.4, -3.72, 38.24], [-6.32, -4.14, 37.52], [-7.12, -2.9, 35.82], [-5.03, -3.31, 34.97], [-8.4, -3.72, 33.3], [-6.32, -4.14, 32.47], [-7.12, -2.89, 30.77], [-5.01, -3.31, 29.94], [-5.81, -2.09, 28.05], [-6.31, -4.13, 27.65], [-4.86, 2.07, 38.24], [-2.78, 1.65, 37.52], [-3.57, 2.89, 35.82], [-7.61, -4.96, 34.97], [-4.86, 2.07, 33.3], [-2.77, 1.65, 32.47], [-3.56, 2.9, 30.81], [-7.61, -4.96, 29.94], [-8.42, -3.74, 28.2], [-2.9, 1.65, 27.66], [-4.23, -4.55, 38.24], [-6.94, 2.48, 37.52], [-7.74, 3.72, 35.82], [-5.66, 3.31, 34.97], [-4.24, -4.55, 33.3], [-6.94, 2.48, 32.47], [-7.76, 3.71, 30.81], [-5.67, 3.3, 30.06], [-6.4, 4.55, 28.34], [-6.88, 2.44, 27.73], [-6.81, -6.21, 38.24], [-9.52, 0.82, 37.52], [-5.52, -5.38, 35.82], [-8.23, 1.65, 34.97], [-6.81, -6.21, 33.3], [-9.51, 0.83, 32.47], [-5.52, -5.38, 30.77], [-8.25, 1.65, 29.96], [-4.21, -4.55, 28.2], [-9.43, 0.93, 27.46], [-3.26, -0.41, 38.24], [-1.18, -0.83, 37.52], [-1.98, 0.41, 35.82], [-10.8, -0.0, 34.97], [-3.26, -0.41, 33.3], [-1.18, -0.83, 32.47], [-1.96, 0.42, 30.79], [-10.77, 0.02, 29.92], [-6.78, -6.17, 28.09], [-1.23, -0.91, 27.72], [-7.43, 0.41, 38.24], [-5.35, -0.0, 37.52], [-6.15, 1.24, 35.82], [-4.06, 0.83, 34.97], [-7.43, 0.41, 33.3], [-5.34, 0.0, 32.47], [-6.16, 1.23, 30.82], [-4.05, 0.82, 30.03], [-4.93, 2.04, 28.34], [-5.29, 0.09, 27.73], [-10.0, -1.24, 38.24], [-7.92, -1.66, 37.52], [-8.72, -0.42, 35.82], [-6.63, -0.83, 34.97], [-10.0, -1.24, 33.3], [-7.91, -1.65, 32.47], [-8.71, -0.41, 30.76], [-6.66, -0.84, 29.93], [-7.4, 0.41, 28.18], [-7.95, -1.75, 27.54], [-6.46, 4.55, 38.24], [-4.37, 4.13, 37.52], [-5.17, 5.38, 35.82], [-9.2, -2.48, 34.97], [-6.46, 4.55, 33.3], [-4.37, 4.14, 32.47], [-5.16, 5.39, 30.81], [-9.19, -2.49, 29.94], [-10.04, -1.27, 28.15], [-4.49, 4.06, 27.76]], "largest_force_eV_per_A": 0.03}, "notes_on_the_results": {"known_limit": "Against measurements of liquid metals on crystals with a gap, this method's works of separation did worse than predicting no change. They are those of ideal, clean faces, and can be many times the measured ones, above all on diamond, SiC and nitrides. Our DFT code often warns that a k-mesh, which is shifted off Γ, lacks the crystal's symmetry. For 107 bulk crystals with that warning, the HSE06 gaps were within 0.1 eV of VASP's. Its effect on the slabs is untested. "}, "run_times": ["structure search with the learned potential PET-MAD and D3 (250 atoms): 953 s on 16 vCPUs (AMD EPYC).", "r²SCAN+rVV10 potentials and edges of a bulk crystal in our DFT code (10 atoms): 17 s on 16 vCPUs (Intel Xeon).", "HSE06 band edges of a bulk crystal in our DFT code (10 atoms): 10 s on 16 vCPUs (AMD EPYC).", "r²SCAN+rVV10 relaxation of a slab in our DFT code, 5 runs (90 to 250 atoms): 50 to 917 s each on 16 vCPUs (AMD EPYC, Intel Xeon).", "r²SCAN+rVV10 single point of a slab in our DFT code, 2 runs (250 atoms): 289 to 423 s each on 60 vCPUs (Intel Xeon).", "r²SCAN+rVV10 single point of a slab in our DFT code, 3 runs (90 to 160 atoms): 31 to 139 s each on 16 vCPUs (AMD EPYC)."]}